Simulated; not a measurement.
{"reaction": "Rh(Me-amd)(CO)2 + Cl2 → Rh(Me-amd)Cl2(CO)2", "what": "Oxidative addition in the gas: the metal inserts into the Cl–Cl bond of Cl2.", "abbreviations": {"Me-amd": "N,N'-dimethylacetamidinate, C4H9N2"}, "about": "One reaction of two uncharged molecules in the gas. The first is a precursor for atomic layer or chemical vapour deposition, a fragment of one or the product of its earlier exchanges, and the other a co-reactant, etchant, by-product or radical that it may meet. Such reactions run where doses overlap, and are only analogues of those on a surface. The reaction was listed by rule, so the same pair may react faster in another way, and its molecules may never have been made. Each is taken as a monomer, though some, such as BH3 and many of Al's, dimerise. Formulas show which atoms are joined, and no multiple bonds.", "method": {"program": "PySCF 2.15.1, in Gaussian basis sets with density fitting. Elements beyond Kr have scalar-relativistic core potentials, and lighter ones no relativity.", "search": "The learned potential OrbMol-v2 searched each molecule's shapes, conformers and spins. It sought the path from random guesses with the bonds half made, and by drawing the free molecules together, and followed each saddle down on both sides. Isomers of one complex are taken to interconvert freely.", "structures": "The lowest few forms of each molecule and the lowest path's saddles were relaxed in ωB97X-D3(BJ), in def2-TZVP with def2-SVP on C and H. So were that path's intermediates, and the reactants' complex and the deepest one where the potential binds them by over 34 kJ/mol, in one whole spin. That functional also gave the harmonic vibrations (by finite differences), the dipoles, the Mayer bond orders and the Hirshfeld charges, whose free atoms are spherical, spin-restricted Hartree–Fock ones.", "energies": "Single points on those structures in def2-TZVPD, with no counterpoise correction. ωB97M-V is the main method, and each molecule has the spin that is lowest in it. Open shells are unrestricted, and so is a singlet saddle, pair's complex or molecule with a partly filled d shell, where ωB97X-D3(BJ) finds that lower. Those states were tested for stability only in that functional, from which the others start. The d⁰ molecules of Cr, Ru and Os were tested too, unless a doubt says otherwise, but are taken as open shells only where all four functionals prefer that by 8 kJ/mol or more, since exact exchange favours it. Other singlet molecules are restricted and untested. r²SCAN has no exact exchange, and usually puts barriers too low. Spin–orbit coupling is left out, but for the levels of free O, OH and halogen atoms, which are from separate first-order PBE0 runs in our DFT code.", "thermal_terms": "Ideal gases at 1 bar, of rigid rotors with unscaled harmonic vibrations, each in one conformer. The entropy of modes under about 100 cm⁻¹ is damped by Grimme's formula. All the methods share these terms.", "rates": "Transition-state theory from the free reactants over each saddle, with Eckart's tunnelling. That is in series with their meeting, as hard spheres 5 Å across, and with the products' parting, by detailed balance with such a meeting (or for a single product, with its falling apart at kT/h). They're forward rates, in the limit of high pressure, with any complex in a steady state. An error of 10 kJ/mol changes one eightfold at 300 °C. The shared entropies' error can be tenfold too, and isn't in the spread."}, "known_errors": ["Against measurements on small molecules, ωB97M-V missed three of our five marks. Its reaction enthalpies are off by 7 kJ/mol on average (8%) in 27 cases with no transition metal, which passed, and by 20 (24%) in 14 with one, which missed. Its 16 rates of abstraction are off threefold on average, which passed. Its 12 other rates are off twentyfold, and their changes between like cases by 106%, which missed. The worst are its only two of transition metals: Ti(NMe2)4 with NH3 is ten million times too slow, for no known reason, and Fe(CO)4 with H2, which changes spin, 20,000 times too fast. Its 20 activation energies are off by 7 kJ/mol (42%), which missed. In that order CCSD(T), which lacks that Ti case, is off by 6%, 16%, elevenfold, eightfold and 21%. Four more cases have no calculated rate. Nearly all the rates are of silanes and germanes, and none is of Mo, W, Ru, Rh or Ir, nor of an exchange between centres, a silylation, an addition to an oxo or a transfer of O.", "In 47 random cases with a rate, most of them small, a separate search from other random starts gave one over ten times higher in 1 (2%), by 300,000 times, and over ten times lower in 2.", "DFT refines only the potential's lowest saddle for a stage, unless that fails. "], "molecules": {"Rh(Me-amd)(CO)2": {"spin": "singlet", "charges_e": ["Rh +0.22"], "dipole_D": 3.68, "symmetry_number": 1}, "Cl2": {"spin": "singlet", "reacting_bonds": ["Cl–Cl 1.98 Å, order 1.10"], "charges_e": ["Cl -0.00"], "dipole_D": 0.0, "symmetry_number": 2}, "Rh(Me-amd)Cl2(CO)2": {"spin": "singlet", "reacting_bonds": ["Rh–Cl 2.32 Å, order 1.06", "Rh–Cl 2.34 Å, order 0.96"], "charges_e": ["Rh +0.43"], "dipole_D": 2.9, "symmetry_number": 1}}, "the_parted_bond_in_the_product": "Cl–Cl 4.67 Å, order 0.08", "reaction_enthalpy_at_298_K_kJ_mol": {"ωB97M-V": -213.0, "PW6B95-D3(BJ)": -201.1, "PBE0-D3(BJ)": -203.1, "r²SCAN-D4": -221.9, "range": "20.8 kJ/mol, 10% of their mean size", "signs": "agree"}, "of_which_zero_point_kJ_mol": 6.0, "reaction_entropy_at_298_K_J_mol_K": -158.9, "ωB97M-V_reaction_free_energy_at_1_bar_kJ_mol": {"100 °C": -153.4, "200 °C": -137.3, "300 °C": -121.4, "400 °C": -105.5}, "paths": [{"whole_spin": "singlet", "tries": 176, "path": "The lowest found. A lower one may exist.", "stages": [{"saddle_between": "the reactants' complex and the product, by descents in DFT", "imaginary_mode_cm-1": "79i", "enthalpy_over_the_free_reactants_at_298_K_kJ_mol": {"ωB97M-V": 23.2, "PW6B95-D3(BJ)": 21.5, "PBE0-D3(BJ)": 23.6, "r²SCAN-D4": 1.8, "range": "21.8 kJ/mol, 124% of their mean size", "signs": "too near zero to tell"}, "of_which_zero_point_kJ_mol": 0.5, "entropy_at_298_K_J_mol_K": -152.6, "parting": ["Cl–Cl 2.58 Å, order 0.45"], "forming": ["Rh–Cl 2.50 Å, order 0.64", "Rh–Cl 3.12 Å, order 0.17"], "charge_on_the_first_reactants_atoms_e": 0.45, "spin_on_them": -0.84, "structure_Å": "Rh 0.00 0.00 0.00; C -2.38 -0.81 1.88; H -2.25 0.09 2.50; H -3.15 -0.59 1.12; H -2.73 -1.62 2.53; N -1.10 -1.15 1.28; C -0.98 -2.18 0.44; C -2.01 -3.24 0.25; H -1.55 -4.18 -0.10; H -2.71 -2.89 -0.53; H -2.57 -3.43 1.17; N 0.13 -2.05 -0.28; C 0.40 -2.88 -1.44; H -0.36 -2.75 -2.23; H 0.44 -3.95 -1.15; H 1.38 -2.61 -1.85; C 0.62 1.26 1.34; O 1.00 1.93 2.18; C 1.08 0.70 -1.44; O 1.68 1.10 -2.32; Cl -1.86 1.57 -0.59; Cl -2.18 -0.43 -2.18"}], "lowest_complexes_found": [{"what": "the reactants' complex", "enthalpy_over_the_free_reactants_at_298_K_kJ_mol": {"ωB97M-V": -25.7, "PW6B95-D3(BJ)": -35.5, "PBE0-D3(BJ)": -40.4, "r²SCAN-D4": -58.9, "range": "33.2 kJ/mol, 83% of their mean size", "signs": "agree"}, "entropy_at_298_K_J_mol_K": -141.2, "parting": ["Cl–Cl 2.04 Å, order 0.95"], "forming": ["Rh–Cl 2.80 Å, order 0.27", "Rh–Cl 4.83 Å, order 0.10"], "charge_on_the_first_reactants_atoms_e": 0.08}]}], "rates": {"°C": [100, 200, 300, 400], "log10_rate_constant_cm3_per_molecule_and_s": {"ωB97M-V": [-17.7, -16.8, -16.2, -15.8], "PW6B95-D3(BJ)": [-17.4, -16.6, -16.0, -15.6], "PBE0-D3(BJ)": [-17.7, -16.8, -16.2, -15.8], "r²SCAN-D4": [-14.7, -14.4, -14.3, -14.1], "range": [3.0, 2.4, 1.9, 1.7]}, "ωB97M-V_log10_chance_per_collision": [-8.1, -7.3, -6.8, -6.4], "ωB97M-V_limited_at_300_°C_by": "a saddle", "ωB97M-V_tunnelling_factor_at_the_highest_saddle": [1.0, 1.0, 1.0, 1.0]}, "doubts": ["A single product has to lose its energy in collisions, so at a reactor's low pressure the rate can be far lower, or the product may fall apart in another way.", "Some of these results are doubtful; see the notes after them."], "notes_on_the_results": {"doubts": ["In ωB97X-D3(BJ) Rh(Me-amd)Cl2(CO)2 has a singlet form at least 59 kJ/mol lower, in which a new N–C bond has formed, so it may not last.", "The singlet saddle mixes spins (⟨S²⟩ is 1.00 in ωB97M-V, for 0), so one determinant describes it poorly, and nothing was projected out.", "The product's values are for its lowest isomer, whose new ligands are 179° apart. The path may end in a higher isomer that has them side by side, and no way between the two was sought."]}, "run_times": ["search over shapes, conformers and spins, with the learned potential OrbMol-v2, 3 runs (2 to 22 atoms): 12 to 148 s each on 4 vCPUs (AMD EPYC, Intel Xeon).", "ωB97X-D3(BJ) relaxations and vibrations, and single points in four functionals, in PySCF, 2 runs (20 to 22 atoms): 1,319 to 6,401 s each on 16 vCPUs (AMD EPYC).", "ωB97X-D3(BJ) relaxations and vibrations, and single points in four functionals, in PySCF (2 atoms): 15 s on 4 vCPUs (Intel Xeon).", "search for a reaction's path, with the learned potential OrbMol-v2, 2 runs (22 atoms): 988 to 1,216 s each on 16 vCPUs (AMD EPYC).", "ωB97X-D3(BJ) saddle search and vibrations, and single points in four functionals, in PySCF (22 atoms): 16,684 s on 16 vCPUs (Intel Xeon).", "ωB97X-D3(BJ) relaxation of a complex, its vibrations, and single points in four functionals, in PySCF (22 atoms): 4,301 s on 16 vCPUs (AMD EPYC)."]}